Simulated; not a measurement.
{"formula": "RuTa4S8", "space_group": "P6_3/mmc", "property": "Bader charges", "method": {"name": "r²SCAN, with Bader's analysis of the density", "program": "our DFT code", "known_error": "In our tests on over 100 crystals, our DFT code's and VASP's mean charges of an element differed by 0.01 e in the median, and by about 0.3 e at most, in perchlorates, where our DFT code's match a calculation with all the electrons."}, "notes": ["Sites are numbered by element in the order of the structure's list, and are given only where an element's atoms differ by 0.05 e or more.", "A Bader charge is not an oxidation state: in a salt it's usually smaller, and in an alloy it also counts how the atoms share the space.", "Our own script averages the atoms' charges, and gives any maximum of the density on a bond between two like atoms of a non-metal or metalloid to those atoms.", "Electrons between the atoms, as in an electride, count as an atom's unless the density has a maximum there.", "The values leave out spin–orbit coupling."], "structure": {"cell": {"a": 6.638, "c": 11.995}, "sites": [["Ru", "2a", 0, 0, 0], ["Ta", "2b", 0, 0, 0.25], ["Ta", "6h", 0.4934, 0.9868, 0.25], ["S", "4f", "1/3", "2/3", 0.116], ["S", "12k", 0.1663, 0.3326, 0.6209]], "relaxed_in": "r²SCAN", "starting_structure": "a guess, made by putting other elements into another crystal's structure, and relaxing or resizing it with learned potentials"}, "values": {"mean_charges_e": {"Ru": 0.68, "Ta": 1.7, "S": -0.94}, "charges_of_unlike_sites_e": {"Ta1": 1.75, "Ta2": 1.68}, "mean_basin_volumes_Å3": {"Ru": 14.1, "Ta": 13.0, "S": 20.4}}, "ground_state": {"method": "r²SCAN", "program": "our DFT code", "energy_above_hull_meV_per_atom": 0, "magnetic_order": "none"}, "run_times": {"this_property": ["Our DFT code, r²SCAN single point with Bader charges (26 atoms, 320 k-points): 24 s on 16 vCPUs (AMD EPYC)."]}}